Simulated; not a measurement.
{"series": "Competing phases: perovskite ATiO₃ with 6 Nd for A and 6 Al for Ti in 8 formula units, with its cations in a quasi-random order, stress-free", "what_changes": "A", "about": "These values are gathered from the members' own records, and the series may have further members that aren't given here. A pair of members is compared in the methods that have both. The methods disagree on it if two put it in opposite orders, each by more than any stated margin, and it's otherwise too close to tell if one is within that margin. Signs are counted likewise. A percentage is null where the mean size is within the margin. Agreement between methods doesn't show that they're right.", "quantities": [{"quantity": "its energy over the compounds into which it could split, in meV per formula unit", "methods_and_checks": ["DFT in VASP at 0 K, in small ordered cells, from structures that the learned potential PET-MAD proposed. Each functional has its own relaxations, but for HSE06, which is on the r²SCAN+rVV10 structures. For such cells it has no check against measurements. A doped cell is one arrangement in one shape of cell, either of which can decide the sign of a change."], "members": [{"member": "Ba", "note": "As the cell repeats, its remaining Ba and Ti atoms form endless rows of sites under 4 Å apart. ", "r²SCAN+rVV10": 173.1, "PBEsol": 149.3, "LDA": 146.2, "HSE06": 177.4}, {"member": "Ca", "note": "As the cell repeats, its remaining Ca and Ti atoms form endless rows of sites under 4 Å apart. ", "r²SCAN+rVV10": 60.6, "PBEsol": 46.3, "LDA": 55.2}, {"member": "Sr", "note": "As the cell repeats, its remaining Sr and Ti atoms form endless rows of sites under 4 Å apart. ", "r²SCAN+rVV10": 73.1, "PBEsol": 59.3, "LDA": 56.8, "HSE06": 74.3}], "agreement": {"margin": 1.5, "all methods": {"on_each_member's_sign": {"agree": 3, "disagree": 0}, "on_each_pair's_order": {"agree": 3, "disagree": 0}}, "PBEsol against r²SCAN+rVV10": {"on_each_member's_sign": {"agree": 3, "disagree": 0}, "on_each_pair's_order": {"agree": 3, "disagree": 0}, "mean_difference": -17.3, "mean_absolute_difference_as_percent_of_the_mean_size": 16.9, "mean_absolute_difference_in_changes_between_members_as_percent_of_their_mean_size": 8.9}, "LDA against r²SCAN+rVV10": {"on_each_member's_sign": {"agree": 3, "disagree": 0}, "on_each_pair's_order": {"agree": 3, "disagree": 0}, "mean_difference": -16.2, "mean_absolute_difference_as_percent_of_the_mean_size": 15.8, "mean_absolute_difference_in_changes_between_members_as_percent_of_their_mean_size": 19.1}, "HSE06 against r²SCAN+rVV10": {"on_each_member's_sign": {"agree": 2, "disagree": 0}, "on_each_pair's_order": {"agree": 1, "disagree": 0}, "mean_difference": 2.75, "mean_absolute_difference_as_percent_of_the_mean_size": 2.2, "mean_absolute_difference_in_changes_between_members_as_percent_of_their_mean_size": 3.1}}}]}